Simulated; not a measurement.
{"title": "Diffusion of Li through Mo₃Si, as an interstitial", "series": ["Guests in Mo₃Si, between the sites", "Li in silicides, between the sites"], "method": "Plane-wave PAW DFT in our DFT code, in a neutral periodic cell of the ideal crystal, of fixed size, at 0 K, with no zero-point energy or spin–orbit coupling. The learned potential PET-MAD-S 1.6 proposed starting structures, and gives none of the values. r²SCAN relaxed them with quicker settings: a 2×2×2 k-mesh, a smearing of 0.2 eV, coarser grids, larger cores for a host's late metals, and plane waves that fade out around 390 eV. r²SCAN's energies are single points at those structures, on a 5×5×5 mesh (interpolated from a coarser one) with that cutoff at 450 eV and a search for lower electronic and magnetic states, and are extrapolated from a smearing of 0.1 eV to none. PBEsol, RPBE and optB86b-vdW gave single points on the coarse mesh, with spin only where r²SCAN has moments and with those structures stretched to each one's own lattice, and take r²SCAN's correction for the mesh.", "search": "The potential found 4 forms and tried 15 paths between them. r²SCAN then made 9 relaxations, screened the saddles that could matter by single points, and made 1 climbing-image elastic band, from bent starts. No saddle's vibrations were calculated. The search lets the guest push out a host atom that stays near, but adds no other defect to the ideal crystal. This is diffusion through the perfect lattice, while in a real film grain boundaries are often much faster.", "definitions": "The migration barrier is the highest saddle of the lowest path found on which the guest can travel without end, over the defect's lowest form. The highest saddle over the guest's own element is the solution energy plus the barrier. The guest comes from body-centred cubic Li. A relaxation volume is by how much the defect would swell a free crystal, and directions are on the conventional cell's three axes.", "known_errors": "Interstitials' barriers in compounds haven't been checked against measurements. In tests, a final mesh 1.6 times as dense moved 9 barriers by 0.01 eV on average (0.4% of their size, and 0.03 eV at most), and 21 vacancies' formation energies by 0.03 eV on average (1.4% of their size, and 0.13 eV at most). Cells of twice the size moved 14 barriers by 0.09 eV on average (3.0% of their size, and 0.39 eV at most), and 12 vacancies' formation energies by 0.07 eV on average (2.3% of their size, and 0.29 eV at most). VASP in our DFT code's place moved 7 barriers by 0.01 eV on average (0.3% of their size, and 0.02 eV at most), and 4 vacancies' formation energies by 0.01 eV on average (0.3% of their size, and 0.02 eV at most). The search can miss a lower path or form. Of 53 routes that a test searched again, twice as hard and with other potentials, 4 ended with a saddle or a resting form over 0.1 eV lower, and 2 with one that much higher, by up to 23% of the barrier. ", "host": {"name": "Mo₃Si", "structure": "Cr₃Si type (A15)", "space_group": "Pm-3n (223)", "r²SCAN lattice constants, Å": [4.884, 4.884, 4.884], "r²SCAN bulk modulus, GPa": 264, "supercell": "128 sites, at least 13.81 Å from their images", "formation energy, eV per atom": {"r²SCAN": -0.33, "PBEsol": -0.37, "RPBE": -0.31, "optB86b-vdW": -0.31}, "r²SCAN mean Bader charges, e": {"Mo": 0.21, "Si": -0.62}, "r²SCAN chemical potentials, in eV from the pure elements'": {"Mo-rich": {"Mo": 0.0, "Si": -1.32}, "Si-rich": {"Mo": -0.44, "Si": 0.0}}}, "values": {"migration barrier, eV": {"r²SCAN": 0.46, "PBEsol": 0.45, "RPBE": 0.41, "optB86b-vdW": 0.44}, "solution energy, eV": {"r²SCAN": 5.22, "PBEsol": 5.17, "RPBE": 5.02, "optB86b-vdW": 5.02}, "highest saddle over the guest's own element, eV": {"r²SCAN": 5.68, "PBEsol": 5.63, "RPBE": 5.44, "optB86b-vdW": 5.46}, "directions": "That barrier is for travel in all three dimensions.", "agreement": "r²SCAN, PBEsol, RPBE and optB86b-vdW put the migration barrier from 0.41 to 0.46 eV, a spread of 11% of r²SCAN's value."}, "rates": {"about": "Each is log₁₀ of a rate in s⁻¹, as ν exp(−E/kT) with that functional's energy. ν is 7.3 THz, the frequency in a sine-shaped well of the limiting hop's r²SCAN height, length and mass. That leaves out the entropy and the number of equivalent hops, which can add two or more decades, and an error of 0.1 eV is 0.75 decades at 400 °C.", "one interstitial's passages over the highest saddle": {"100 °C": {"r²SCAN": 6.6, "PBEsol": 6.8, "RPBE": 7.3, "optB86b-vdW": 6.9}, "400 °C": {"r²SCAN": 9.4, "PBEsol": 9.5, "RPBE": 9.8, "optB86b-vdW": 9.6}, "800 °C": {"r²SCAN": 10.7, "PBEsol": 10.7, "RPBE": 10.9, "optB86b-vdW": 10.8}}}, "the lowest form, in r²SCAN": {"form": "The guest lies off the sites, 1.71 Å from the nearest.", "guest's nearest atoms' distances, Å": {"Mo": [2.09, 2.1, 2.1], "Si": [2.24, 2.26]}, "guest's Bader charge, e": 0.75, "guest's Bader volume, Å³": 2.2, "guest's moment, μB": 0.0, "relaxation volume, Å³": 11.2, "atoms around the guest (x y z from it, Å)": "Mo -1.48 -1.47 0.01; Mo 0.01 1.50 -1.47; Mo 1.48 0.02 1.48; Si 1.31 -1.28 -1.29; Si -1.29 1.31 1.31; Mo -1.21 -1.20 -2.41; Mo 1.22 -2.40 1.22; Mo -1.21 -1.20 2.43; Mo -2.41 1.24 -1.21; Mo 2.43 1.23 -1.21; Mo 1.22 2.44 1.23"}, "the highest saddle, in r²SCAN": {"on a hop in which": "the guest moves 2.41 Å", "guest's nearest atoms' distances, Å": {"Si": [1.99], "Mo": [1.99, 2.23, 2.23]}, "guest's Bader charge, e": 0.75, "guest's Bader volume, Å³": 2.2, "guest's moment, μB": 0.0, "relaxation volume, Å³": 12.3, "atoms around the guest (x y z from it, Å)": "Si -1.26 0.00 1.53; Mo 1.98 0.00 -0.16; Mo -1.07 1.26 -1.50; Mo -1.07 -1.26 -1.50; Mo 0.27 2.39 1.11; Mo 0.27 -2.39 1.11; Mo 1.47 0.00 2.29; Mo 1.50 0.00 -2.55; Si 1.48 2.42 -1.33; Si 1.48 -2.43 -1.33; Mo -3.43 0.00 -0.11; Mo -2.18 2.43 1.10; Mo -2.18 -2.43 1.10"}, "path": {"about": "Energies here are r²SCAN's with the quicker settings, over form A, which is the lowest with the final ones. These hops can be repeated without end, and each round advances the guest by 2.44 Å along [0 1 0] on average.", "forms": {"A": {"energy, eV": 0.0, "form": "The guest lies off the sites, 1.71 Å from the nearest."}}, "hops": [{"from": "A", "to": "A", "in which": "the guest moves 2.41 Å", "top, eV": 0.44}]}, "run_times": ["r²SCAN relaxation of the perfect supercell, in our DFT code (128 atoms): 153 s on 16 vCPUs (Intel Xeon).", "r²SCAN single points at the full cutoff, on the fine mesh with a search for lower electronic states, and on the coarse mesh, in our DFT code, 3 runs (128 to 129 atoms): 43 to 48 s each on one H100.", "single points in PBEsol, RPBE, optB86b-vdW, in our DFT code, 2 runs (128 to 129 atoms): 12 to 23 s each on one H100.", "relaxations of a reference crystal or molecule in each functional, in our DFT code, 8 runs (1 to 8 atoms): 5 to 21 s each on 8 vCPUs (AMD EPYC, Intel Xeon).", "a search for forms and paths with the learned potential PET-MAD-S 1.6, which only proposes structures (129 atoms): 982 s on 8 vCPUs (Intel Xeon).", "a stretch of the search for the lowest path, which is many r²SCAN relaxations and elastic bands, in our DFT code (129 atoms): 79 s on one H100."]}